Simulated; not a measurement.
{"formula": "Ce2PoS2", "space_group": "P-3m1", "property": "a calculation that gave no result", "of": {"calculation": "relaxation and ground state"}, "method": {"name": "r²SCAN+rVV10", "program": "dft"}, "structure": {"left_out_as_possibly_compressed": true, "relaxed_in": null, "starting_structure": "a guess, made by putting other elements into another crystal's structure, with its cell estimated from like compounds, by learned potentials and a fit to DFT's volumes"}, "notes_on_the_results": {"notes": ["The electrons settled in another state when the bands were calculated."]}, "run_times": {"relaxation_and_ground_state": ["The learned potential PET-MAD, first guess at the structure, which DFT may not use (5 atoms): 11 s on 4 vCPUs (AMD EPYC).", "r²SCAN+rVV10 single point, 10 runs: from 22 s (5 atoms, 108 k-points, light settings) to 2.6 min (5 atoms, 288 k-points, spin-polarised) on 4 vCPUs (Intel Xeon), summing to 12 min.", "r²SCAN+rVV10 single point, 6 runs (spin-polarised): from 31 s (10 atoms, 72 k-points, light settings) to 10 min (20 atoms, 48 k-points, light settings) on 16 vCPUs (Intel Xeon), summing to 16 min.", "r²SCAN+rVV10 relaxation, 2 runs (5 atoms, spin-polarised): 1.8 min (196 k-points, 8 steps) and 2.5 min (756 k-points, 7 steps) on 16 vCPUs (Intel Xeon).", "r²SCAN+rVV10 single point with band energies, 4 runs (5 atoms, 756 k-points, bands at 118 k-points, spin-polarised): 82 s to 3.8 min each on 16 vCPUs (Intel Xeon), summing to 9.5 min.", "Together these used 8.7 vCPU-hours."]}}